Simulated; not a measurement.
{"property": "nucleation of a metal on a surface: a small cluster, flat against heaped", "metal": "Rh", "atoms": 3, "substrate": "bare TiN(100)", "series": ["Rh clusters on bare TiN(100), by the number of atoms", "Clusters of 3 atoms on bare TiN(100), by the metal", "Clusters of 3 Rh atoms, by the substrate"], "slab": "The slab was cut from the bulk crystal, with 4 atomic layers. The lowest 2 are held at the bulk's places. Its cell has 104 atoms. ", "method": "Plane-wave PAW DFT, with a dipole correction, a 3×3 k-mesh and 0.15 eV of Gaussian smearing, from which the energies are extrapolated to none. r²SCAN+rVV10 (cutoff 510 eV) chose the structures. RPBE (510 eV) and PBEsol (510 eV) relaxed those again wherever they give a value, with no wider search. All are on r²SCAN+rVV10's lattice. In the DFT code each final energy had a search for lower electronic states with collinear spins, which doesn't try every magnetic order. There is no spin–orbit, zero-point or thermal term, and no vibrations were calculated. The free atom is in each method's lowest state, which needn't be the real atom's.", "search": "The learned potentials PET-MAD-S v1.6.0 and PET-OMat-S v1.0.0 (with D3) and a third one relaxed 370 random, grown and altered starts, and any that split or came within 4.3 Å of its periodic image was dropped. r²SCAN+rVV10 at 450 eV on a 2×2 k-mesh shifted off Γ began to relax 17 of their low structures, and went on with 7, of which 2 had the full settings. A potential also chose some of the relaxations' steps, but every structure here ends on DFT's own forces (at most 0.06 eV/Å, or 0.08 in the other relaxed methods).", "definitions": "A cluster is heaped if an atom sits on top of others, or stands over 1.2 Å above one and clearly further from the slab, so an upright one counts. Any other is called flat, and can be tilted, puckered or even three-dimensional. Either may be a saddle. One under which a bond of the slab has parted counts apart, as reacted. Reactions, alloying and defects weren't searched for. But for their difference, the energies are of the lower of flat and heaped, and a positive binding is a gain.", "known_errors": "This method missed our own marks against measurements. In r²SCAN+rVV10, dimers' binding on metals had a median error of 47% (0.09 eV; always guessing the measured median gives 34%), too strong in 6 of 14, with the right sign in 10 of 11 changes over 0.1 eV. Lone atoms' binding, nearly all on metals, had a median error of 26% (0.53 eV; always guessing the measured median gives 15%), too strong in 21 of 26, with the right sign in 48 of 62 changes over 0.1 eV. Whether the flat cluster of six is the lower gave the observed wetting in 50 of 59 pairs, and wrongly said 'wets' in 9 and 'does not wet' in 0, while guessing that metals alone are wetted gets 50. No nitride, silica or passivated face was among these. A search of twice the effort from another seed, on 25 random pairs of this sort, ended over 0.1 eV lower for 8 of 129 structures and as much higher for 1 (by at most 1.2 eV, or 11% of that one's binding against free atoms). It found 6 forms that the first hadn't, and missed 3. With a denser mesh (and a metal one layer thicker) or a wider sheet, the binding per atom of 12 clusters of four against free atoms moved by at most 0.09 eV (2%). Heaped less flat moved by at most 0.11 eV (10% of its mean size), but for one case whose new search missed the lowest heap, by 2.0 eV.", "energies_eV": {"heaped less flat, for the whole cluster (positive if flat is lower)": {"r²SCAN+rVV10": 0.75, "RPBE": 0.4, "PBEsol": 0.85}, "binding per atom, against lone adatoms": {"r²SCAN+rVV10": 0.49, "RPBE": 0.39, "PBEsol": 0.54}, "binding of the last atom, against a lone adatom": {"r²SCAN+rVV10": 0.8, "RPBE": 0.66, "PBEsol": 0.89}, "energy per atom over the bulk metal": {"r²SCAN+rVV10": 1.54, "RPBE": 1.38, "PBEsol": 1.61}, "binding per atom, against free atoms": {"r²SCAN+rVV10": 4.25, "RPBE": 3.61, "PBEsol": 5.07}}, "agreement_on_the_sign": {"heaped less flat, for the whole cluster (positive if flat is lower)": "all 3 methods agree", "binding per atom, against lone adatoms": "all 3 methods agree"}, "structures_in_r²SCAN+rVV10": {"surface_cell_ang": [[10.77, 0.0], [0.0, 10.77]], "flat": {"shape": "a line", "raised_atoms": 0, "distances_between_neighbours_ang": [2.59, 2.59], "each_atom's_nearest_in_the_slab_ang": ["N 1.94", "N 1.92", "N 1.94"], "heights_over_the_clean_slab's_highest_atom_but_H_ang": [1.74, 1.78, 1.74], "largest_move_of_a_slab_atom_but_H_ang": 0.16, "bader_charge_e": -1.07, "atoms'_Hirshfeld_moments_muB": [0.0, 0.0, 0.0], "moment_of_the_cell_muB": 0.0, "work_function_eV": 3.5, "binding_within_the_cluster_lifted_off_and_frozen_eV": 3.61, "binding_of_that_frozen_cluster_to_the_slab_eV": 9.15, "distance_to_its_periodic_image_ang": 7.1, "atoms_from_its_middle_ang": ["Rh -1.44 -2.15 -0.01", "Rh 0.00 0.00 0.02", "Rh 1.44 2.15 -0.01"], "nearest_slab_atoms_ang": ["N 0.01 0.01 -1.90", "N -1.68 -2.53 -1.90", "N 1.70 2.55 -1.90", "Ti 2.14 0.39 -1.77", "Ti -0.46 2.13 -1.77", "Ti -2.13 -0.37 -1.77", "Ti 0.47 -2.11 -1.77", "Ti -3.75 -2.91 -1.87", "Ti -1.25 -4.58 -1.87", "Ti 3.77 2.93 -1.87", "Ti 1.27 4.61 -1.87"]}, "heaped": {"shape": "planar", "raised_atoms": 1, "distances_between_neighbours_ang": [2.45, 2.45, 2.65], "each_atom's_nearest_in_the_slab_ang": ["Ti 4.08", "N 1.96", "N 1.96"], "heights_over_the_clean_slab's_highest_atom_but_H_ang": [3.8, 1.74, 1.74], "largest_move_of_a_slab_atom_but_H_ang": 0.22, "bader_charge_e": -1.03, "atoms'_Hirshfeld_moments_muB": [1.2, 0.1, 0.1], "moment_of_the_cell_muB": 1.1, "work_function_eV": 3.71, "binding_within_the_cluster_lifted_off_and_frozen_eV": 5.49, "binding_of_that_frozen_cluster_to_the_slab_eV": 6.52, "distance_to_its_periodic_image_ang": 8.7, "atoms_from_its_middle_ang": ["Rh 0.00 0.00 1.38", "Rh -1.10 0.73 -0.69", "Rh 1.10 -0.74 -0.69"], "nearest_slab_atoms_ang": ["N 1.28 -0.86 -2.64", "N -1.28 0.85 -2.64", "Ti 0.85 1.27 -2.41", "Ti -0.85 -1.28 -2.41", "Ti 3.33 -0.42 -2.50", "Ti -1.67 2.91 -2.50", "Ti -3.33 0.42 -2.50", "Ti 1.67 -2.92 -2.50"]}}, "lone_adatom": {"binding_against_the_free_atom_eV": {"r²SCAN+rVV10": 3.77, "RPBE": 3.22, "PBEsol": 4.53}, "in_r²SCAN+rVV10": {"each_atom's_nearest_in_the_slab_ang": ["N 1.91"], "heights_over_the_clean_slab's_highest_atom_but_H_ang": [1.73], "largest_move_of_a_slab_atom_but_H_ang": 0.18, "bader_charge_e": -0.45, "atoms'_Hirshfeld_moments_muB": [0.0], "moment_of_the_cell_muB": 0.0, "work_function_eV": 2.91}}, "free_atom's_unpaired_electrons": {"r²SCAN+rVV10": 3.0, "RPBE": 3.0, "PBEsol": 3.0}, "bulk_metal_cohesive_energy_eV": {"r²SCAN+rVV10": 5.79, "RPBE": 4.99, "PBEsol": 6.67}, "clean_slab_in_r²SCAN+rVV10": {"work_function_eV": 2.77}, "other_runs": "Those of the lone adatom, the clean slab and the other references are in this pair's record of two atoms, and each smaller cluster's in its own.", "run_times": ["relaxations with a learned potential, and not DFT, 4 runs (107 atoms): 1 to 9 s each on one shared H100.", "search for a cluster's structures on the learned potential PET-MAD-S v1.6.0 (107 atoms): 516 s on 8 vCPUs (AMD EPYC).", "search for a cluster's structures on the learned potential PET-OMat-S v1.0.0 (107 atoms): 389 s on 8 vCPUs (AMD EPYC).", "r²SCAN+rVV10 points of a first look at a cluster, in the DFT code, 6 runs (107 atoms): 178 to 300 s each on 16 vCPUs (AMD EPYC).", "r²SCAN+rVV10 points of a first look at a cluster (first steps chosen on PET-MAD-S v1.6.0, corrected to them), in the DFT code, 6 runs (107 atoms): 239 to 500 s each on 16 vCPUs (AMD EPYC).", "r²SCAN+rVV10 points of a first look at a cluster (first steps chosen on PET-OMat-S v1.0.0, corrected to them), in the DFT code, 5 runs (107 atoms): 215 to 373 s each on 16 vCPUs (AMD EPYC).", "r²SCAN+rVV10 points that relax a cluster (first steps chosen on PET-OMat-S v1.0.0, corrected to them), in the DFT code (107 atoms): 431 s on 16 vCPUs (Intel Xeon).", "r²SCAN+rVV10 points that relax a cluster, with the search for lower states (first steps chosen on PET-MAD-S v1.6.0, corrected to them), in the DFT code, 2 runs (107 atoms): 480 to 834 s each on 32 vCPUs (AMD EPYC).", "RPBE points that relax a cluster, with the search for lower states (first steps chosen on PET-MAD-S v1.6.0, corrected to them), in the DFT code, 2 runs (107 atoms): 320 to 463 s each on 32 vCPUs (AMD EPYC, Intel Xeon).", "PBEsol points that relax a cluster, with the search for lower states (first steps chosen on PET-MAD-S v1.6.0, corrected to them), in the DFT code, 2 runs (107 atoms): 264 to 489 s each on 32 vCPUs (AMD EPYC).", "r²SCAN+rVV10 single points of a cluster lifted off its slab, with the search for lower states, in the DFT code, 2 runs (3 atoms): 310 to 611 s each on 8 vCPUs (AMD EPYC)."]}